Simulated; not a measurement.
{"reaction": "Ir(acac)(CO)2 + AlH(CH3)2 → IrH(CO)2 + Al(acac)(CH3)2", "what": "Exchange of ligands in the gas: acac on Ir changes places with H on the Al of AlH(CH3)2.", "abbreviations": {"acac": "acetylacetonate, C5H7O2"}, "about": "One reaction of two uncharged molecules in the gas. The first is a precursor for atomic layer or chemical vapour deposition, a fragment of one or the product of its earlier exchanges, and the other a co-reactant, etchant, by-product or radical that it may meet. Such reactions run where doses overlap, and are only analogues of those on a surface. The reaction was listed by rule, so the same pair may react faster in another way, and its molecules may never have been made. Each is taken as a monomer, though some, such as BH3 and many of Al's, dimerise. Formulas show which atoms are joined, and no multiple bonds.", "method": {"program": "PySCF 2.15.1, in Gaussian basis sets with density fitting. Elements beyond Kr have scalar-relativistic core potentials, and lighter ones no relativity.", "search": "The learned potential OrbMol-v2 searched each molecule's shapes, conformers and spins. It sought the path from random guesses with the bonds half made, and by drawing the free molecules together, and followed each saddle down on both sides. Isomers of one complex are taken to interconvert freely.", "structures": "The lowest few forms of each molecule and the lowest path's saddles were relaxed in ωB97X-D3(BJ), in def2-TZVP with def2-SVP on C and H. So were that path's intermediates, and the reactants' complex and the deepest one where the potential binds them by over 34 kJ/mol, in one whole spin. That functional also gave the harmonic vibrations (by finite differences), the dipoles, the Mayer bond orders and the Hirshfeld charges, whose free atoms are spherical, spin-restricted Hartree–Fock ones.", "energies": "Single points on those structures in def2-TZVPD, with no counterpoise correction. ωB97M-V is the main method, and each molecule has the spin that is lowest in it. Open shells are unrestricted, and so is a singlet saddle, pair's complex or molecule with a partly filled d shell, where ωB97X-D3(BJ) finds that lower. Those states were tested for stability only in that functional, from which the others start. The d⁰ molecules of Cr, Ru and Os were tested too, unless a doubt says otherwise, but are taken as open shells only where all four functionals prefer that by 8 kJ/mol or more, since exact exchange favours it. Other singlet molecules are restricted and untested. r²SCAN has no exact exchange, and usually puts barriers too low. Spin–orbit coupling is left out, but for the levels of free O, OH and halogen atoms, which are from separate first-order PBE0 runs in our DFT code.", "thermal_terms": "Ideal gases at 1 bar, of rigid rotors with unscaled harmonic vibrations, each in one conformer. The entropy of modes under about 100 cm⁻¹ is damped by Grimme's formula. All the methods share these terms.", "rates": "Transition-state theory from the free reactants over each saddle, with Eckart's tunnelling. That is in series with their meeting, as hard spheres 5 Å across, and with the products' parting, by detailed balance with such a meeting (or for a single product, with its falling apart at kT/h). They're forward rates, in the limit of high pressure, with any complex in a steady state. An error of 10 kJ/mol changes one eightfold at 300 °C. The shared entropies' error can be tenfold too, and isn't in the spread."}, "known_errors": ["Against measurements on small molecules, ωB97M-V missed three of our five marks. Its reaction enthalpies are off by 7 kJ/mol on average (8%) in 27 cases with no transition metal, which passed, and by 20 (24%) in 14 with one, which missed. Its 16 rates of abstraction are off threefold on average, which passed. Its 12 other rates are off twentyfold, and their changes between like cases by 106%, which missed. The worst are its only two of transition metals: Ti(NMe2)4 with NH3 is ten million times too slow, for no known reason, and Fe(CO)4 with H2, which changes spin, 20,000 times too fast. Its 20 activation energies are off by 7 kJ/mol (42%), which missed. In that order CCSD(T), which lacks that Ti case, is off by 6%, 16%, elevenfold, eightfold and 21%. Four more cases have no calculated rate. Nearly all the rates are of silanes and germanes, and none is of Mo, W, Ru, Rh or Ir, nor of an exchange between centres, a silylation, an addition to an oxo or a transfer of O.", "In 47 random cases with a rate, most of them small, a separate search from other random starts gave one over ten times higher in 1 (2%), by 300,000 times, and over ten times lower in 2.", "DFT refines only the potential's lowest saddle for a stage, unless that fails. "], "molecules": {"Ir(acac)(CO)2": {"spin": "singlet", "reacting_bonds": ["Ir–O 2.04 Å, order 0.47; summed over that group's 2 donor atoms, 0.94"], "charges_e": ["Ir +0.09"], "dipole_D": 4.24, "symmetry_number": 2}, "AlH(CH3)2": {"spin": "singlet", "reacting_bonds": ["Al–H 1.59 Å, order 0.94"], "charges_e": ["Al +0.55"], "dipole_D": 0.75, "symmetry_number": 2}, "IrH(CO)2": {"spin": "singlet", "reacting_bonds": ["Ir–H 1.54 Å, order 0.97"], "charges_e": ["Ir -0.01"], "dipole_D": 1.49, "symmetry_number": 1}, "Al(acac)(CH3)2": {"spin": "singlet", "reacting_bonds": ["Al–O 1.85 Å, order 0.67; summed over that group's 2 donor atoms, 1.34"], "charges_e": ["Al +0.50"], "dipole_D": 4.59, "symmetry_number": 2}}, "reaction_enthalpy_at_298_K_kJ_mol": {"ωB97M-V": -74.0, "PW6B95-D3(BJ)": -78.1, "PBE0-D3(BJ)": -72.3, "r²SCAN-D4": -71.1, "range": "7.0 kJ/mol, 9% of their mean size", "signs": "agree"}, "of_which_zero_point_kJ_mol": 1.8, "reaction_entropy_at_298_K_J_mol_K": 14.4, "ωB97M-V_reaction_free_energy_at_1_bar_kJ_mol": {"100 °C": -79.8, "200 °C": -82.0, "300 °C": -84.3, "400 °C": -86.8}, "paths": [{"whole_spin": "singlet", "tries": 304, "path": "The lowest found. A lower one may exist.", "another_search": "Those tries were in two searches, of which the other found no path.", "stages": [{"no_saddle_in_DFT": "The potential has one between the reactants' complex and an intermediate with both the old and the new bonds. DFT converged one from it, but its descents didn't reach those minima.", "electronic_energy_of_the_potentials_saddle_over_the_free_reactants_kJ_mol": {"ωB97M-V": -77.3, "PW6B95-D3(BJ)": -77.4, "PBE0-D3(BJ)": -74.8, "r²SCAN-D4": -75.5, "range": "2.6 kJ/mol, 3% of their mean size", "signs": "agree"}}, {"imaginary_mode_cm-1": "76i", "enthalpy_over_the_free_reactants_at_298_K_kJ_mol": {"ωB97M-V": -133.1, "PW6B95-D3(BJ)": -132.8, "PBE0-D3(BJ)": -129.8, "r²SCAN-D4": -130.8, "range": "3.3 kJ/mol, 3% of their mean size", "signs": "agree"}, "of_which_zero_point_kJ_mol": 6.4, "entropy_at_298_K_J_mol_K": -179.8, "parting": ["Ir–O 2.07 Å, order 0.33", "Al–H 2.09 Å, order 0.21"], "forming": ["Ir–H 1.66 Å, order 0.67", "Al–O 1.87 Å, order 0.63; summed over that group's 2 donor atoms, 0.83"], "other_bonds_between_the_two": ["Ir–Al 2.61 Å, order 0.41"], "charge_on_the_first_reactants_atoms_e": 0.09, "structure_Å": "Ir 0.00 0.00 0.00; C 1.02 -3.09 2.08; H 0.32 -3.88 1.76; H 1.69 -2.89 1.22; H 1.62 -3.44 2.93; C 0.24 -1.85 2.39; O -0.51 -1.41 1.43; C 0.30 -1.26 3.64; H 0.92 -1.72 4.40; C -0.36 -0.05 3.98; C -0.16 0.54 5.35; H 0.24 1.56 5.24; H -1.14 0.63 5.85; H 0.51 -0.06 5.98; O -1.12 0.61 3.21; C 0.05 1.37 -1.22; O 0.05 2.24 -1.97; C 1.82 0.27 0.57; O 2.87 0.50 0.95; Al -2.03 0.43 1.59; C -2.45 2.30 1.17; H -1.55 2.94 1.14; H -3.13 2.73 1.92; H -2.94 2.38 0.18; C -3.46 -0.89 1.84; H -3.20 -1.64 2.61; H -4.40 -0.40 2.16; H -3.68 -1.44 0.91; H -1.61 -0.15 -0.37"}]}], "rates": {"°C": [100, 200, 300, 400], "log10_rate_constant_cm3_per_molecule_and_s": {"ωB97M-V": [-9.5, -9.5, -9.4, -9.4], "PW6B95-D3(BJ)": [-9.5, -9.5, -9.4, -9.4], "PBE0-D3(BJ)": [-9.5, -9.5, -9.4, -9.4], "r²SCAN-D4": [-9.5, -9.5, -9.4, -9.4], "range": [0.0, 0.0, 0.0, 0.0]}, "ωB97M-V_log10_chance_per_collision": [0.0, 0.0, 0.0, 0.0], "ωB97M-V_limited_at_300_°C_by": "the reactants' meeting, so this is only a ceiling, and the need to line up can make the real rate far lower", "ωB97M-V_tunnelling_factor_at_the_highest_saddle": [1.0, 1.0, 1.0, 1.0]}, "doubts": ["Some of these results are doubtful; see the notes after them."], "notes_on_the_results": {"doubts": ["A stage of the singlet path has no saddle in DFT, and its rate takes that stage to be no bottleneck.", "Its highest saddle lies below the free reactants in electronic energy, where transition-state theory overstates the rate. No barrier was sought on the way into the complex before it."]}, "run_times": ["search over shapes, conformers and spins, with the learned potential OrbMol-v2, 4 runs (6 to 23 atoms): 15 to 107 s each on 4 vCPUs (AMD EPYC).", "ωB97X-D3(BJ) relaxations and vibrations, and single points in four functionals, in PySCF, 2 runs (6 to 19 atoms): 769 to 1,615 s each on 16 vCPUs (AMD EPYC).", "ωB97X-D3(BJ) relaxations and vibrations, and single points in four functionals, in PySCF (10 atoms): 106 s on 4 vCPUs (AMD EPYC).", "ωB97X-D3(BJ) relaxations and vibrations, and single points in four functionals, in PySCF (23 atoms): 1,598 s on 8 vCPUs (AMD EPYC).", "search for a reaction's path, with the learned potential OrbMol-v2, 3 runs (29 atoms): 1,347 to 2,359 s each on 16 vCPUs (AMD EPYC).", "ωB97X-D3(BJ) relaxation of a complex, its vibrations, and single points in four functionals, in PySCF, 4 runs (29 atoms): 5,602 to 7,408 s each on 16 vCPUs (AMD EPYC).", "ωB97X-D3(BJ) saddle search and vibrations, and single points in four functionals, in PySCF, 2 runs (29 atoms): 9,581 to 20,535 s each on 16 vCPUs (AMD EPYC).", "ωB97X-D3(BJ) descents from a saddle, and single points in four functionals, in PySCF (29 atoms): 10,687 s on 16 vCPUs (AMD EPYC).", "ωB97X-D3(BJ) relaxation of a complex, in PySCF (29 atoms): 2,470 s on 16 vCPUs (AMD EPYC)."]}